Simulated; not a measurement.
{"property": "migration barrier, by several methods", "host": "SiGe", "host_structure": "ordered zinc-blende", "defect": "interstitial Mn", "charge": 1, "unpaired_electrons": 4, "definition": "The highest point of the lowest path that was found on which the guest can travel without end in at least one direction, counted from the defect's lowest form (a form is a relaxed local minimum), at a fixed charge and spin. As for diffusion in equilibrium, the path needn't pass through that form, though a guest that starts there has to get out of it first. The guest may take a host atom's site while that atom stays beside it (within 3.3 Å for the lowest form, unless the path has a lower one, and about 4.7 Å on the way, or 0.3 Å more in the larger cell). It leaves out the energy to form the defect, and any trapping at others. That path is r²SCAN's, for travel in all three dimensions. A rough first look in r²SCAN tried the charges +2, +1 and 0. This one was taken as the lowest of those over part of the gap. It needn't be the stable one at a given Fermi level.", "in_every_method": "The structures are r²SCAN's, in fixed supercells on the host's r²SCAN lattice, and the other methods' values are at those. A method shares the doubts of those that it builds on. There is no zero-point, thermal or spin–orbit term, and the two functionals have no added dispersion term. The number of unpaired electrons is held. A charged cell has a uniform background, and no correction, which would nearly cancel in a barrier.", "check_against_measurements": "The measured barriers were of guests and vacancies, mostly in silicon, all under 2.1 eV, and none of a halogen. RPA+ and CCSD(T) came no nearer than r²SCAN. The search can miss a lower form or path, which no later method would mend, and a measured barrier can include trapping or be along a harder direction.", "methods": [{"method": "r²SCAN", "program": "dft", "how": "Plane-wave PAW DFT, on the host's r²SCAN lattice, with the supercell fixed and all atoms free. Forms were relaxed from many starts and joined by climbing-image elastic bands, in r²SCAN at 420 eV, in 64 sites with 2×2×2 k-points. The search then went on from its low forms and hops in 216 sites with one mean-value k-point. In all it took 51 relaxations and 12 bands in r²SCAN. r²SCAN's barrier is from single points on the deciding structures, at 520 eV with 2×2×2 k-points. Those runs were made earlier, and aren't among the times below.", "known_error": "It missed 20 measured barriers in covalent semiconductors by 0.11 eV on average (at worst 0.75 too low).", "barrier_eV": 0.51}, {"method": "HSE06", "program": "dft", "how": "r²SCAN's value, plus the change from r²SCAN to HSE06 in self-consistent single points, in 64 sites at 520 eV with 2×2×2 k-points.", "known_error": "It missed 20 measured barriers in covalent semiconductors by 0.14 eV on average (at worst 0.76 too low).", "barrier_eV": 0.56}, {"method": "RPA+ on r²SCAN's orbitals", "program": "dft", "how": "r²SCAN's value, plus the change from r²SCAN to exact exchange with random-phase correlation and a local short-range correction, evaluated once on r²SCAN's orbitals. That is for the whole cell of 64 sites at 500 eV, without the cores' correlation, at the one k-point (½, ½, 0).", "known_error": "It missed 19 measured barriers in covalent semiconductors by 0.11 eV on average (at worst 0.78 too low). Another k-point moved its change by up to 0.24 eV in a test with a small gap, and by 0.03 or less in four others.", "doubts": ["Some of these results are doubtful; see the notes after them."], "barrier_eV": 0.53, "each_run_with_its_scf": ["22.5 minutes on 32 vCPUs, with 23 GiB", "25.1 minutes on 32 vCPUs, with 23 GiB"], "notes_on_the_results": {"doubts": ["r²SCAN's gap at that k-point is only 0.46 eV in one structure, and the RPA is unsure at small gaps."]}}, {"method": "RPA+ on HSE06's orbitals", "program": "dft", "how": "HSE06's value, plus the change from HSE06 to exact exchange with random-phase correlation and a local short-range correction, evaluated once on HSE06's orbitals. That is for the whole cell of 64 sites at 500 eV, without the cores' correlation, at the one k-point (½, ½, 0).", "known_error": "It missed 20 measured barriers in covalent semiconductors by 0.11 eV on average (at worst 0.77 too low). Other k-points moved its change by up to 0.05 eV in five hops in Si and Ge.", "barrier_eV": 0.56, "each_run_with_its_scf": ["42.9 minutes on 32 vCPUs, with 33 GiB", "30.8 minutes on 32 vCPUs, with 33 GiB"]}, {"method": "CCSD(T) embedded in RPA+", "program": "dft", "how": "The value in RPA+ on HSE06's orbitals, plus the change when coupled cluster with singles, doubles and perturbative triples replaces it for a region around the defect, in the same cell and at the same k-point. It keeps about 8 to 11 virtual natural orbitals for each occupied one, with an MP2 correction for more. The rest of the crystal stays in RPA+.", "known_error": "It missed 20 measured barriers in covalent semiconductors by 0.11 eV on average (at worst 0.73 too low). A larger region or more virtual orbitals moved it by up to 0.03 eV in five simple closed-shell hops.", "why_null": "It wasn't run, since a region of whole shells, with all the nearest neighbours of the atoms that change, would have over about 33 occupied orbitals, the limit that was set for these machines' memory.", "barrier_eV": null}], "structures": {"about": "r²SCAN's places in the smaller cell, in Å, of the atoms near the change, at the minimum and then at the saddle, where like atoms are paired by nearness. The saddle needn't lie beside the minimum, so the arrows needn't show a single hop, and an atom's periodic image may be nearer to the guest than the place that is shown.", "unit_cell_ang": [[5.545, 0.0, 0.0], [0.0, 5.545, 0.0], [0.0, 0.0, 5.545]], "supercell_ang": [[0.0, 0.0, 11.09], [11.09, 0.0, 0.0], [0.0, 11.09, 0.0]], "atoms": ["Mn 0.00 0.00 0.00 → 0.74 0.78 -0.78", "Si -1.39 1.39 -1.40 → -1.46 1.38 -1.38", "Ge 2.77 0.00 0.01 → 2.89 -0.02 0.02", "Si 1.40 -1.42 -1.47 → 1.39 -1.49 -1.45", "Si 1.41 1.47 1.43 → 1.39 1.46 1.49", "Ge 0.00 2.84 0.02 → -0.03 2.94 0.10", "Ge 0.00 -0.02 -2.85 → -0.03 -0.09 -2.94", "Si -1.47 -1.44 1.44 → -1.38 -1.38 1.38", "Ge -0.01 -2.79 0.01 → -0.01 -2.79 0.00", "Ge -0.01 0.00 2.79 → -0.01 0.00 2.79", "Ge -2.83 -0.01 0.02 → -2.80 -0.01 0.02"]}, "run_times": ["r²SCAN single point, in the DFT code, 2 runs (65 atoms): 47 to 56 s each on 16 vCPUs (AMD EPYC).", "HSE06 single point, in the DFT code, 2 runs (65 atoms): 463 to 610 s each on 16 vCPUs (AMD EPYC).", "RPA+ single point on r²SCAN's orbitals, in the DFT code, 2 runs (65 atoms): 1,351 to 1,506 s each on 32 vCPUs (AMD EPYC).", "RPA+ single point on HSE06's orbitals, in the DFT code, 2 runs (65 atoms): 1,848 to 2,576 s each on 32 vCPUs (AMD EPYC)."]}